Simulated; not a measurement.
{"formula": "Cs2SrV2O7", "space_group": "C2/c", "property": "Bader charges", "method": {"name": "r²SCAN, with Bader's analysis of the density", "program": "our DFT code", "known_error": "In our tests on over 100 crystals, our DFT code's and VASP's mean charges of an element differed by 0.01 e in the median, and by about 0.3 e at most, in perchlorates, where our DFT code's match a calculation with all the electrons."}, "notes": ["Sites are numbered by element in the order of the structure's list, and are given only where an element's atoms differ by 0.05 e or more.", "A Bader charge is not an oxidation state: in a salt it's usually smaller, and in an alloy it also counts how the atoms share the space.", "Our own script averages the atoms' charges, and gives any maximum of the density on a bond between two like atoms of a non-metal or metalloid to those atoms.", "The remaining notes are on the crystal's structure and ground state.", "In a chromate or an alkali metal's vanadate, the gap in r²SCAN can be too wide, as four were by 15 to 23% in our tests."], "values": {"mean_charges_e": {"Cs": 0.88, "Sr": 1.68, "V": 2.23, "O": -1.13}, "charges_of_unlike_sites_e": {"O1": -1.18, "O2": -1.13, "O3": -1.14, "O4": -1.1}, "mean_basin_volumes_Å3": {"Cs": 35.0, "Sr": 17.8, "V": 7.5, "O": 18.4}}, "structure": {"cell": {"a": 10.845, "b": 6.197, "c": 14.414, "beta": 107.3}, "sites": [["Cs", "8f", 0.1514, 0.2212, 0.6667], ["Sr", "4c", 0.25, 0.25, 0], ["V", "8f", 0.0276, 0.2693, 0.3691], ["O", "4e", 0, 0.1499, 0.25], ["O", "8f", 0.1029, 0.4905, 0.8743], ["O", "8f", 0.1192, 0.304, 0.1143], ["O", "8f", 0.1179, 0.0896, 0.4471]], "relaxed_in": "r²SCAN", "starting_structure": "a guess, made by putting other elements into another crystal's structure, and relaxing or resizing it with learned potentials"}, "ground_state": {"method": "r²SCAN", "program": "our DFT code", "energy_above_hull_meV_per_atom": 0, "magnetic_order": "none"}, "run_times": {"this_property": ["Our DFT code, r²SCAN single point with Bader charges (24 atoms, 100 k-points): 33 s on 16 vCPUs (Intel Xeon)."]}}